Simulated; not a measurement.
{"subject": "Diffusion of Pt along the Σ9 (221)[1-10] symmetric tilt boundary of Cu (fcc)", "series": ["Solutes and the host's own atoms diffusing along the Σ9 (221)[1-10] symmetric tilt boundary of Cu (fcc), in which the moving element changes", "Diffusion of Pt along grain boundaries of Cu (fcc), in which the boundary changes", "Diffusion of Pt along the Σ9 (221)[1-10] symmetric tilt boundary of metals, in which the host changes"], "method": "Plane-wave PAW r²SCAN, at a cutoff of 570 eV, with no spin–orbit coupling, zero-point energy, tunnelling or entropy. The periodic cell has 160 sites and one defect, 9.1 Å from its images. Its size is fixed, as are the atoms at its second boundary, 12.2 Å away. The perfect crystal's cell has 108 sites, and meshes that are about as dense. A learned potential proposed the defect's forms and the hops between them, some of several atoms at once, within about 4.5 Å of the boundary. An optimiser of ours then relaxed on r²SCAN's forces the forms that might be lowest, and the forms and saddles of the lowest routes, aiming at 0.03 eV/Å, on 5 k-points and with a Gaussian smearing of 0.25 eV. Those runs had no spin. It passed by those of the host's hops that the potential, corrected by the case's DFT results, put about 0.3 eV or more under their route's top. Each relaxed hop was traced from end to end, in steps that move no atom by more than about 1 Å, so a short one may have no points but its ends and its top. No frequencies were calculated. Each energy is a single point on 31 k-points, with a search for lower electronic states, extrapolated from a smearing of 0.15 eV. There the program solves a few k-points and interpolates to the rest, and the search's trials take a coarser mesh. The other methods are such single points on r²SCAN's deciding structures, on 31 k-points, scaled to their own volume of Cu: PBEsol (360 eV, lengths × 0.9964) and RPBE (360 eV, lengths × 1.0269). Lengths, charges and moments are r²SCAN's. A route is a chain of hops that carries Pt on without end, at least partly along the named direction, and its migration barrier is its highest point over that defect's lowest form. A guest and its vacancy or extra atom travel together, within about half the cell's width, so routes on which they part are left out. Each activation energy counts from the lowest state in its own cell, so where the boundary binds the mover it can have a higher one than the crystal and still carry more. An activation energy adds the cost of forming that defect from the lowest state of Pt in the same cell, with the host's atoms taken from or given to the perfect crystal.", "known_errors": "In random cases without a gap, a second search, twice as hard and on another potential, changed the easiest direction's value by 0.03 eV on average (2% of the mean value), and by over 0.1 eV in 4 of 32, and the other direction's by 0.02 eV on average (1% of the mean value), and by over 0.1 eV in 3 of 32. In tests, mostly of metals' grain boundaries, a new search in a cell of about twice the area changed the easiest direction's value by 0.15 eV on average (8% of the mean value), and by over 0.1 eV in 7 of 12, and the other direction's by 0.13 eV on average (6% of the mean value), and by over 0.1 eV in 3 of 11. One ordered boundary or interface at 0 K isn't a real one, which is more disordered and has many routes.", "lab_check": "This sort missed its lab check, of activation energies in metals. Differences between guests in one metal were off by 0.41 eV, or 148% of their measured size. Differences between metals' self-diffusion were off by 0.50 eV, or 54% of their measured size. Most guests' measurements are of the triple product, which includes segregation, and were compared with the route's top over the guest in the perfect crystal. The median of three of our higher-energy boundaries stood for a polycrystal. Each was taken in its easiest direction, though a real polycrystal needs the harder ones too.", "clean_boundary": {"method": "r²SCAN", "crystal": "fcc", "sigma": 9, "disorientation_deg": 38.94, "energy_J_m2": 0.876, "excess_volume_A": 0.25, "work_of_separation_J_m2": 2.66, "roomiest_hole_radius_A": 1.96, "roomiest_hole_radius_in_the_bulk_A": 1.79, "repeat_in_coincidence_cells": 1, "found_by": "A search of 1,177 trials on interatomic potentials, ranked by the learned PET-MAD, varied the grains' slide, the boundary's number of atoms and its repeat, at the crystal's composition. r²SCAN relaxed the lowest candidates, and this is the lowest of those that ended soundly, or the simplest that ties with it."}, "doubts": ["Some of these results are doubtful; see the notes after them."], "in_the_perfect_crystal": [{"defect": "Pt on a site", "searched": {"PET-MAD": {"starts": 5, "forms": 1}, "r²SCAN": {"forms": 1}}, "forms": [{"form": "A", "Pt": {"neighbours_A": {"Cu": [2.57, 2.57, 2.57, 2.57, 2.57, 2.57, 2.57, 2.57, 2.57, 2.57, 2.57, 2.58]}, "next_atom_beyond_those_A": 3.58, "Voronoi_volume_A3": 12.1, "from_the_nearest_Cu_site_A": 0.0, "Bader_charge_e": -0.74}, "over_the_lowest_form_eV": {"r²SCAN": 0.0}}], "lowest_form_over_the_lowest_state_of_Pt_here_eV": {"r²SCAN": 0.0, "PBEsol": 0.0, "RPBE": 0.0}}, {"defect": "Pt in place of Cu, with one Cu vacancy", "searched": {"PET-MAD": {"starts": 20, "forms": 6, "paths": 8}, "r²SCAN": {"forms": 6, "paths": 1}}, "forms": [{"form": "A", "Pt": {"neighbours_A": {"Cu": [2.56, 2.56, 2.57, 2.57, 2.57, 2.57, 2.57, 2.57, 2.58, 2.58, 2.58, 2.58]}, "next_atom_beyond_those_A": 3.58, "Voronoi_volume_A3": 12.0, "from_the_nearest_Cu_site_A": 0.02, "Bader_charge_e": -0.75}, "emptiest_Cu_site_before_it_was_emptied": {"neighbours_A": {"Cu": [2.53, 2.53, 2.53, 2.53, 2.53, 2.53, 2.53, 2.53, 2.53, 2.53, 2.53, 2.53]}, "next_atom_beyond_those_A": 3.58, "Voronoi_volume_A3": 11.4}, "nearest_atom_to_that_site_now_A": 2.5, "Pt_to_that_A": 3.56, "over_the_lowest_form_eV": {"r²SCAN": 0.0}}, {"form": "B", "Pt": {"neighbours_A": {"Cu": [2.54, 2.54, 2.54, 2.54, 2.56, 2.57, 2.59, 2.59, 2.59, 2.59, 2.6]}, "next_atom_beyond_those_A": 3.51, "Voronoi_volume_A3": 13.0, "from_the_nearest_Cu_site_A": 0.06, "Bader_charge_e": -0.71}, "emptiest_Cu_site_before_it_was_emptied": {"neighbours_A": {"Cu": [2.53, 2.53, 2.53, 2.53, 2.53, 2.53, 2.53, 2.53, 2.53, 2.53, 2.53, 2.53]}, "next_atom_beyond_those_A": 3.58, "Voronoi_volume_A3": 11.4}, "nearest_atom_to_that_site_now_A": 2.46, "Pt_to_that_A": 2.46, "over_the_lowest_form_eV": {"r²SCAN": 0.0}}, {"form": "C", "Pt": {"neighbours_A": {"Cu": [2.57, 2.57, 2.57, 2.57, 2.58, 2.58, 2.58, 2.58, 2.58, 2.58, 2.58, 2.58]}, "next_atom_beyond_those_A": 3.58, "Voronoi_volume_A3": 12.1, "from_the_nearest_Cu_site_A": 0.01, "Bader_charge_e": -0.74}, "emptiest_Cu_site_before_it_was_emptied": {"neighbours_A": {"Cu": [2.53, 2.53, 2.53, 2.53, 2.53, 2.53, 2.53, 2.53, 2.53, 2.53, 2.53, 2.53]}, "next_atom_beyond_those_A": 3.58, "Voronoi_volume_A3": 11.4}, "nearest_atom_to_that_site_now_A": 2.48, "Pt_to_that_A": 6.68, "over_the_lowest_form_eV": {"r²SCAN": 0.02}}, {"form": "D", "Pt": {"neighbours_A": {"Cu": [2.57, 2.57, 2.57, 2.57, 2.58, 2.58, 2.58, 2.58, 2.58, 2.58, 2.58, 2.58]}, "next_atom_beyond_those_A": 3.57, "Voronoi_volume_A3": 12.1, "from_the_nearest_Cu_site_A": 0.01, "Bader_charge_e": -0.74}, "emptiest_Cu_site_before_it_was_emptied": {"neighbours_A": {"Cu": [2.53, 2.53, 2.53, 2.53, 2.53, 2.53, 2.53, 2.53, 2.53, 2.53, 2.53, 2.53]}, "next_atom_beyond_those_A": 3.58, "Voronoi_volume_A3": 11.4}, "nearest_atom_to_that_site_now_A": 2.49, "Pt_to_that_A": 5.65, "over_the_lowest_form_eV": {"r²SCAN": 0.04}}], "lowest_form_over_the_lowest_state_of_Pt_here_eV": {"r²SCAN": 1.12, "PBEsol": 1.22, "RPBE": 0.96}, "main_hops": [{"hop": 1, "between_forms": ["B", "B"], "atoms_that_move_A": [["Pt", 2.4]], "Pt_at_the_top": {"neighbours_A": {"Cu": [2.43, 2.43, 2.43, 2.43, 2.72, 2.72, 2.72, 2.72]}, "next_atom_beyond_those_A": 3.3, "Voronoi_volume_A3": 15.0, "Bader_charge_e": -0.6}, "top_over_its_two_ends_eV": {"r²SCAN": [1.19, 1.19]}, "top_over_the_lowest_form_eV": {"r²SCAN": 1.19}}], "lowest_route_in_any_direction": {"hops_in_a_repeat": 5, "repeat_A": 2.53, "highest_hop": 1, "migration_barrier_eV": {"r²SCAN": 1.19, "PBEsol": 1.21, "RPBE": 1.09}}}, {"defect": "Pt as an interstitial, or on a site beside an interstitial Cu atom", "not_calculated": "The learned potential put this defect's forms, and any routes that it found, over 1 eV above another's."}], "at_the_boundary": [{"defect": "Pt on a site", "searched": {"PET-MAD": {"starts": 23, "forms": 7}, "r²SCAN": {"forms": 2}}, "forms": [{"form": "A", "Pt": {"height_A": 1.51, "neighbours_A": {"Cu": [2.54, 2.54, 2.54, 2.55, 2.57, 2.57, 2.63, 2.63, 2.64, 2.64, 2.65, 2.94]}, "next_atom_beyond_those_A": 3.42, "Voronoi_volume_A3": 12.9, "from_the_nearest_Cu_site_A": 0.09, "Bader_charge_e": -0.72}, "over_the_lowest_form_eV": {"r²SCAN": 0.0}}], "lowest_form_over_the_lowest_state_of_Pt_here_eV": {"r²SCAN": 0.0, "PBEsol": 0.0, "RPBE": 0.0}}, {"defect": "Pt in place of Cu, with one Cu vacancy", "searched": {"PET-MAD": {"starts": 178, "forms": 150, "paths": 119}, "r²SCAN": {"forms": 9, "paths": 10, "further_tops_looked_at": 3}}, "forms": [{"form": "A", "Pt": {"height_A": 0.17, "neighbours_A": {"Cu": [2.6, 2.6, 2.65, 2.65, 2.65, 2.66, 2.69, 2.7, 2.77, 2.87, 2.9, 3.12]}, "next_atom_beyond_those_A": 3.35, "Voronoi_volume_A3": 15.0, "from_the_nearest_Cu_site_A": 0.97, "Bader_charge_e": -0.6}, "emptiest_Cu_site_before_it_was_emptied": {"height_A": 0.54, "neighbours_A": {"Cu": [2.36, 2.45, 2.46, 2.46, 2.47, 2.47, 2.49, 2.49, 2.53, 2.53]}, "next_atom_beyond_those_A": 3.46, "Voronoi_volume_A3": 11.7}, "nearest_atom_to_that_site_now_A": 1.51, "Pt_to_that_A": 1.51, "over_the_lowest_form_eV": {"r²SCAN": 0.0}}, {"form": "B", "Pt": {"height_A": 0.75, "neighbours_A": {"Cu": [2.47, 2.5, 2.52, 2.59, 2.64, 2.66, 2.67, 2.69, 2.74, 2.76]}, "next_atom_beyond_those_A": 3.15, "Voronoi_volume_A3": 14.1, "from_the_nearest_Cu_site_A": 0.36, "Bader_charge_e": -0.63}, "emptiest_Cu_site_before_it_was_emptied": {"height_A": 0.54, "neighbours_A": {"Cu": [2.36, 2.45, 2.46, 2.46, 2.47, 2.47, 2.49, 2.49, 2.53, 2.53]}, "next_atom_beyond_those_A": 3.46, "Voronoi_volume_A3": 11.7}, "nearest_atom_to_that_site_now_A": 1.52, "Pt_to_that_A": 2.23, "host_atoms_well_off_their_sites": 1, "over_the_lowest_form_eV": {"r²SCAN": 0.22}}, {"form": "C", "Pt": {"height_A": 0.51, "neighbours_A": {"Cu": [2.49, 2.52, 2.52, 2.52, 2.53, 2.53, 2.55, 2.56, 2.58, 2.59]}, "next_atom_beyond_those_A": 3.41, "Voronoi_volume_A3": 12.8, "from_the_nearest_Cu_site_A": 0.07, "Bader_charge_e": -0.73}, "emptiest_Cu_site_before_it_was_emptied": {"height_A": 0.54, "neighbours_A": {"Cu": [2.36, 2.45, 2.46, 2.46, 2.47, 2.47, 2.49, 2.49, 2.53, 2.53]}, "next_atom_beyond_those_A": 3.46, "Voronoi_volume_A3": 11.7}, "nearest_atom_to_that_site_now_A": 1.49, "Pt_to_that_A": 4.19, "host_atoms_well_off_their_sites": 1, "over_the_lowest_form_eV": {"r²SCAN": 0.39}}, {"form": "D", "Pt": {"height_A": 0.51, "neighbours_A": {"Cu": [2.46, 2.5, 2.51, 2.51, 2.53, 2.54, 2.55, 2.59, 2.61]}, "next_atom_beyond_those_A": 3.42, "Voronoi_volume_A3": 13.9, "from_the_nearest_Cu_site_A": 0.26, "Bader_charge_e": -0.7}, "emptiest_Cu_site_before_it_was_emptied": {"height_A": 1.05, "neighbours_A": {"Cu": [2.36, 2.46, 2.46, 2.5, 2.53, 2.53, 2.53, 2.53, 2.56, 2.56]}, "next_atom_beyond_those_A": 3.07, "Voronoi_volume_A3": 12.4}, "nearest_atom_to_that_site_now_A": 1.96, "Pt_to_that_A": 2.23, "over_the_lowest_form_eV": {"r²SCAN": 0.47}}, {"form": "E", "Pt": {"height_A": 0.54, "neighbours_A": {"Cu": [2.42, 2.5, 2.52, 2.52, 2.53, 2.55, 2.56, 2.56, 2.57, 2.59]}, "next_atom_beyond_those_A": 3.42, "Voronoi_volume_A3": 12.6, "from_the_nearest_Cu_site_A": 0.06, "Bader_charge_e": -0.76}, "emptiest_Cu_site_before_it_was_emptied": {"height_A": 1.05, "neighbours_A": {"Cu": [2.36, 2.46, 2.46, 2.5, 2.53, 2.53, 2.53, 2.53, 2.56, 2.56]}, "next_atom_beyond_those_A": 3.07, "Voronoi_volume_A3": 12.4}, "nearest_atom_to_that_site_now_A": 2.06, "Pt_to_that_A": 3.45, "over_the_lowest_form_eV": {"r²SCAN": 0.48}}], "lowest_form_over_the_lowest_state_of_Pt_here_eV": {"r²SCAN": 0.47, "PBEsol": 0.47, "RPBE": 0.46}, "main_hops": [{"hop": 1, "between_forms": ["B", "D"], "atoms_that_move_A": [["Pt", 1.99], ["Cu", 0.95]], "Pt_at_the_top": {"height_A": 0.4, "neighbours_A": {"Cu": [2.45, 2.51, 2.51, 2.52, 2.54, 2.63, 2.73, 2.73, 2.76, 2.91, 2.97]}, "next_atom_beyond_those_A": 3.28, "Voronoi_volume_A3": 13.9, "Bader_charge_e": -0.68}, "top_over_its_two_ends_eV": {"r²SCAN": [0.29, 0.05]}, "top_over_the_lowest_form_eV": {"r²SCAN": 0.52}}, {"hop": 2, "between_forms": ["one that isn't listed", "one that isn't listed"], "atoms_that_move_A": [["Cu", 2.31], ["Cu", 1.43], ["Cu", 0.84]], "Cu_at_the_top": {"height_A": 0.21, "neighbours_A": {"Cu": [2.32, 2.42, 2.42, 2.48, 2.55, 2.56, 2.66, 2.72, 2.78, 2.94]}, "next_atom_beyond_those_A": 3.25, "Voronoi_volume_A3": 13.4, "Bader_charge_e": 0.04}, "top_over_the_lowest_form_eV": {"r²SCAN": 0.57}}, {"hop": 3, "between_forms": ["one that isn't listed", "one that isn't listed"], "atoms_that_move_A": [["Cu", 2.15], ["Cu", 0.99]], "Cu_at_the_top": {"height_A": 0.47, "neighbours_A": {"Cu": [2.35, 2.42, 2.42, 2.43, 2.47, 2.53, 2.75, 2.77, 2.81, 2.97]}, "next_atom_beyond_those_A": 3.11, "Voronoi_volume_A3": 13.4, "Bader_charge_e": 0.03}, "top_over_the_lowest_form_eV": {"r²SCAN": 0.58}}, {"hop": 4, "between_forms": ["one that isn't listed", "D"], "atoms_that_move_A": [["Cu", 2.34], ["Cu", 0.98]], "Cu_at_the_top": {"height_A": 0.31, "neighbours_A": {"Cu": [2.31, 2.45, 2.46, 2.5, 2.52, 2.66, 2.84, 2.88], "Pt": [2.5]}, "next_atom_beyond_those_A": 2.98, "Voronoi_volume_A3": 13.5, "Bader_charge_e": 0.08}, "top_over_the_lowest_form_eV": {"r²SCAN": 0.63}}, {"hop": 5, "between_forms": ["C", "E"], "atoms_that_move_A": [["Cu", 2.24], ["Cu", 0.92]], "Cu_at_the_top": {"height_A": 0.36, "neighbours_A": {"Cu": [2.35, 2.42, 2.44, 2.5, 2.51, 2.56, 2.76, 2.9, 2.92, 2.95]}, "next_atom_beyond_those_A": 3.14, "Voronoi_volume_A3": 13.9, "Bader_charge_e": 0.07}, "top_over_its_two_ends_eV": {"r²SCAN": [0.26, 0.17]}, "top_over_the_lowest_form_eV": {"r²SCAN": 0.65}}], "lowest_route_along_[1-10]": {"hops_in_a_repeat": 22, "repeat_A": {"[1-10]": 2.53, "[11-4]": 7.59}, "highest_hop": 5, "migration_barrier_eV": {"r²SCAN": 0.65, "PBEsol": 0.7, "RPBE": 0.47}}, "lowest_route_along_[11-4]": {"hops_in_a_repeat": 22, "repeat_A": {"[1-10]": 2.53, "[11-4]": 7.59}, "highest_hop": 5, "migration_barrier_eV": {"r²SCAN": 0.65, "PBEsol": 0.7, "RPBE": 0.47}}}, {"defect": "Pt as an interstitial, or on a site beside an interstitial Cu atom", "searched": {"PET-MAD": {"starts": 155, "forms": 48, "paths": 745}, "r²SCAN": {"forms": 16, "paths": 7, "further_tops_looked_at": 8}}, "forms": [{"form": "A", "Pt": {"height_A": 1.5, "neighbours_A": {"Cu": [2.53, 2.55, 2.55, 2.56, 2.56, 2.57, 2.6, 2.62, 2.66, 2.67, 2.67, 2.84]}, "next_atom_beyond_those_A": 3.55, "Voronoi_volume_A3": 12.8, "from_the_nearest_Cu_site_A": 0.12, "Bader_charge_e": -0.73}, "Cu_atom_farthest_off_a_site": {"height_A": 0.48, "neighbours_A": {"Cu": [2.24, 2.24, 2.28, 2.3, 2.33, 2.35, 2.43, 2.45, 2.79, 2.86]}, "next_atom_beyond_those_A": 3.26, "Voronoi_volume_A3": 10.5, "from_the_nearest_Cu_site_A": 1.79}, "Pt_to_that_A": 4.29, "host_atoms_well_off_their_sites": 1, "over_the_lowest_form_eV": {"r²SCAN": 0.0}}, {"form": "B", "Pt": {"height_A": 1.62, "neighbours_A": {"Cu": [2.5, 2.54, 2.55, 2.57, 2.61, 2.61, 2.61, 2.63, 2.63, 2.63, 2.64, 2.65]}, "next_atom_beyond_those_A": 3.21, "Voronoi_volume_A3": 12.7, "from_the_nearest_Cu_site_A": 0.07, "Bader_charge_e": -0.7}, "Cu_atom_farthest_off_a_site": {"height_A": 0.45, "neighbours_A": {"Cu": [2.21, 2.26, 2.29, 2.3, 2.34, 2.38, 2.5, 2.71, 2.82], "Pt": [2.5]}, "next_atom_beyond_those_A": 3.18, "Voronoi_volume_A3": 10.6, "from_the_nearest_Cu_site_A": 1.71}, "Pt_to_that_A": 2.5, "host_atoms_well_off_their_sites": 1, "over_the_lowest_form_eV": {"r²SCAN": 0.06}}, {"form": "C", "Pt": {"height_A": 0.79, "neighbours_A": {"Cu": [2.47, 2.51, 2.53, 2.57, 2.58, 2.6, 2.63, 2.68, 2.75, 2.79, 2.79]}, "next_atom_beyond_those_A": 3.23, "Voronoi_volume_A3": 13.5, "from_the_nearest_Cu_site_A": 0.27, "Bader_charge_e": -0.65}, "Cu_atom_farthest_off_a_site": {"height_A": 0.41, "neighbours_A": {"Cu": [2.24, 2.26, 2.29, 2.3, 2.33, 2.34, 2.43, 2.44, 2.7, 2.89]}, "next_atom_beyond_those_A": 3.23, "Voronoi_volume_A3": 10.5, "from_the_nearest_Cu_site_A": 1.74}, "Pt_to_that_A": 4.23, "host_atoms_well_off_their_sites": 1, "over_the_lowest_form_eV": {"r²SCAN": 0.1}}, {"form": "D", "Pt": {"height_A": 0.94, "neighbours_A": {"Cu": [2.43, 2.51, 2.53, 2.54, 2.55, 2.61, 2.62, 2.65, 2.65, 2.65, 2.93]}, "next_atom_beyond_those_A": 3.37, "Voronoi_volume_A3": 13.3, "from_the_nearest_Cu_site_A": 0.11, "Bader_charge_e": -0.66}, "Cu_atom_farthest_off_a_site": {"height_A": 0.49, "neighbours_A": {"Cu": [2.22, 2.23, 2.29, 2.31, 2.32, 2.33, 2.4, 2.45]}, "next_atom_beyond_those_A": 2.89, "Voronoi_volume_A3": 10.5, "from_the_nearest_Cu_site_A": 1.84}, "Pt_to_that_A": 4.34, "host_atoms_well_off_their_sites": 1, "over_the_lowest_form_eV": {"r²SCAN": 0.18}}, {"form": "E", "Pt": {"height_A": 0.59, "neighbours_A": {"Cu": [2.41, 2.43, 2.48, 2.48, 2.57, 2.58, 2.6, 2.68, 2.7, 2.76, 2.77]}, "next_atom_beyond_those_A": 3.25, "Voronoi_volume_A3": 12.9, "from_the_nearest_Cu_site_A": 0.18, "Bader_charge_e": -0.7}, "Cu_atom_farthest_off_a_site": {"height_A": 0.51, "neighbours_A": {"Cu": [2.2, 2.28, 2.28, 2.34, 2.34, 2.39, 2.39], "Pt": [2.41]}, "next_atom_beyond_those_A": 3.06, "Voronoi_volume_A3": 10.7, "from_the_nearest_Cu_site_A": 1.78}, "Pt_to_that_A": 2.41, "host_atoms_well_off_their_sites": 1, "over_the_lowest_form_eV": {"r²SCAN": 0.25}}, {"form": "F", "Pt": {"height_A": 1.1, "neighbours_A": {"Cu": [2.48, 2.48, 2.54, 2.54, 2.54, 2.55, 2.58, 2.6, 2.63, 2.68, 2.77]}, "next_atom_beyond_those_A": 3.22, "Voronoi_volume_A3": 12.8, "from_the_nearest_Cu_site_A": 0.15, "Bader_charge_e": -0.68}, "Cu_atom_farthest_off_a_site": {"height_A": 0.53, "neighbours_A": {"Cu": [2.22, 2.23, 2.26, 2.34, 2.35, 2.44, 2.56, 2.7, 2.72], "Pt": [2.48]}, "next_atom_beyond_those_A": 3.34, "Voronoi_volume_A3": 10.7, "from_the_nearest_Cu_site_A": 1.8}, "Pt_to_that_A": 2.48, "host_atoms_well_off_their_sites": 1, "over_the_lowest_form_eV": {"r²SCAN": 0.27}}, {"form": "G", "Pt": {"height_A": 1.29, "neighbours_A": {"Cu": [2.46, 2.48, 2.48, 2.53, 2.54, 2.55, 2.62, 2.63, 2.64, 2.85, 2.87]}, "next_atom_beyond_those_A": 3.4, "Voronoi_volume_A3": 13.1, "from_the_nearest_Cu_site_A": 1.43, "Bader_charge_e": -0.69}, "host_atoms_well_off_their_sites": 3, "over_the_lowest_form_eV": {"r²SCAN": 0.42}}], "lowest_form_over_the_lowest_state_of_Pt_here_eV": {"r²SCAN": 0.95, "PBEsol": 0.97, "RPBE": 0.84}, "main_hops": [{"hop": 1, "between_forms": ["one that isn't listed", "F"], "atoms_that_move_A": [["Cu", 1.7], ["Cu", 1.21], ["Pt", 0.94]], "Pt_at_the_top": {"height_A": 0.8, "neighbours_A": {"Cu": [2.47, 2.54, 2.56, 2.61, 2.62, 2.66, 2.68, 2.7, 2.71, 2.71, 2.77]}, "next_atom_beyond_those_A": 3.05, "Voronoi_volume_A3": 13.5, "Bader_charge_e": -0.66}, "top_over_the_lowest_form_eV": {"r²SCAN": 0.51}}, {"hop": 2, "between_forms": ["F", "G"], "atoms_that_move_A": [["Pt", 1.3], ["Cu", 1.25], ["Cu", 1.17], ["Cu", 0.95]], "Pt_at_the_top": {"height_A": 1.21, "neighbours_A": {"Cu": [2.41, 2.48, 2.49, 2.49, 2.51, 2.54, 2.58, 2.72, 2.76, 2.8, 2.92]}, "next_atom_beyond_those_A": 3.2, "Voronoi_volume_A3": 13.0, "Bader_charge_e": -0.68}, "top_over_its_two_ends_eV": {"r²SCAN": [0.33, 0.18]}, "top_over_the_lowest_form_eV": {"r²SCAN": 0.6}}, {"hop": 3, "between_forms": ["E", "D"], "atoms_that_move_A": [["Cu", 2.52], ["Cu", 2.23], ["Pt", 2.2], ["Cu", 2.18]], "Pt_at_the_top": {"height_A": 0.31, "neighbours_A": {"Cu": [2.39, 2.43, 2.54, 2.54, 2.55, 2.58, 2.61, 2.63, 2.73, 2.81]}, "next_atom_beyond_those_A": 3.16, "Voronoi_volume_A3": 13.1, "Bader_charge_e": -0.68}, "top_over_its_two_ends_eV": {"r²SCAN": [0.72, 0.79]}, "top_over_the_lowest_form_eV": {"r²SCAN": 0.97}}], "lowest_route_along_[1-10]": {"hops_in_a_repeat": 8, "repeat_A": {"[1-10]": 2.53, "[11-4]": 0.0}, "highest_hop": 2, "migration_barrier_eV": {"r²SCAN": 0.6, "PBEsol": 0.59, "RPBE": 0.51}}, "lowest_route_along_[11-4]": {"hops_in_a_repeat": 12, "repeat_A": {"[1-10]": 0.0, "[11-4]": 7.58}, "highest_hop": 3, "migration_barrier_eV": {"r²SCAN": 0.97, "PBEsol": 0.98, "RPBE": 0.84}}}], "result": {"in the perfect crystal": {"carried_in_r²SCAN_by": "Pt in place of Cu, with one Cu vacancy", "activation_energy_eV": {"r²SCAN": 2.31, "PBEsol": 2.43, "RPBE": 2.05}}, "along [1-10]": {"carried_in_r²SCAN_by": "Pt in place of Cu, with one Cu vacancy", "activation_energy_eV": {"r²SCAN": 1.12, "PBEsol": 1.17, "RPBE": 0.93}}, "along [11-4]": {"carried_in_r²SCAN_by": "Pt in place of Cu, with one Cu vacancy", "activation_energy_eV": {"r²SCAN": 1.12, "PBEsol": 1.17, "RPBE": 0.93}}, "segregation_energy_eV_negative_if_bound": {"r²SCAN": -0.12, "PBEsol": -0.1, "RPBE": -0.06}, "easiest_top_over_the_lowest_state_in_the_perfect_crystal_eV": {"r²SCAN": 1.0, "PBEsol": 1.07, "RPBE": 0.87}, "easiest_direction_less_the_perfect_crystal_eV": {"r²SCAN": -1.19, "PBEsol": -1.26, "RPBE": -1.12}, "agreement": "The methods agree on the sign. In r²SCAN, PBEsol and RPBE the activation energy is lower along the boundary. They span 0.14 eV, or 11% of the largest.", "with_the_segregation_energy_counted": {"about": "That difference plus the segregation energy is the change in the activation energy of the flux of Pt, while it's dilute and in equilibrium with the perfect crystal. A strongly bound one soon fills its sites, and then gains less.", "easiest_direction_less_the_perfect_crystal_eV": {"r²SCAN": -1.31, "PBEsol": -1.36, "RPBE": -1.18}, "agreement": "The methods agree on the sign. In r²SCAN, PBEsol and RPBE that flux has a lower activation energy along the boundary. They span 0.18 eV, or 13% of the largest."}, "log10_rates": {"about": "The common logarithm of (kT/h) exp(−E/kT), per second, with that activation energy as E. The prefactor is assumed, and entropies and correlation are left out, so it may be off by a few powers of ten.", "at_100_C": {"easiest direction": {"r²SCAN": -2.2, "PBEsol": -2.9, "RPBE": 0.3, "spread": 3.2}, "perfect crystal": {"r²SCAN": -18.3, "PBEsol": -19.9, "RPBE": -14.8, "spread": 5.1}}, "at_400_C": {"easiest direction": {"r²SCAN": 4.8, "PBEsol": 4.4, "RPBE": 6.2, "spread": 1.8}, "perfect crystal": {"r²SCAN": -4.1, "PBEsol": -5.0, "RPBE": -2.2, "spread": 2.8}}}}, "structures": {"of": "Pt in place of Cu, with one Cu vacancy, at the boundary, relaxed in r²SCAN", "cell_A": [[5.0567, 7.5851, 0.0], [-5.0567, 7.5851, 0.0], [0.0, 0.0, 24.3459]], "boundary_at_z_A": 12.17, "symbols": "Cu Cu Cu Cu Cu Cu Cu Cu Cu Cu Cu Cu Cu Cu Cu Cu Cu Cu Cu Cu Cu Cu Cu Cu Cu Cu Cu Cu Cu Cu Cu Cu Cu Cu Cu Cu Cu Cu Cu Cu Cu Cu Cu Cu Cu Cu Cu Cu Cu Cu Cu Cu Cu Cu Cu Cu Cu Cu Cu Cu Cu Cu Cu Cu Cu Cu Cu Cu Cu Cu Cu Cu Cu Cu Cu Cu Cu Cu Cu Cu Cu Cu Cu Cu Cu Cu Cu Cu Cu Cu Cu Cu Cu Cu Cu Cu Cu Cu Cu Cu Cu Cu Cu Cu Cu Cu Cu Cu Cu Cu Cu Cu Cu Cu Cu Cu Cu Cu Cu Cu Cu Cu Cu Cu Cu Cu Cu Cu Cu Cu Cu Cu Cu Cu Cu Cu Cu Cu Cu Cu Cu Cu Cu Cu Cu Cu Cu Cu Cu Cu Cu Cu Cu Cu Cu Cu Cu Cu Pt", "lowest_form_A": [[-2.53, 8.45, 0.55], [-1.26, 10.5, 1.05], [-2.53, 12.67, 1.56], [-1.26, 8.88, 22.79], [-2.53, 14.29, 23.3], [-1.26, 12.24, 23.8], [0.0, 0.87, 0.55], [1.26, 2.92, 1.05], [0.0, 5.09, 1.56], [1.26, 1.3, 22.79], [0.0, 6.71, 23.3], [1.26, 4.66, 23.8], [0.0, 8.45, 0.55], [1.26, 10.5, 1.05], [0.0, 12.67, 1.56], [1.26, 8.88, 22.79], [0.0, 14.29, 23.3], [1.26, 12.24, 23.8], [2.53, 8.45, 0.55], [3.79, 10.5, 1.05], [2.53, 12.67, 1.56], [3.79, 8.88, 22.79], [2.53, 14.29, 23.3], [3.79, 12.24, 23.8], [-1.26, 14.73, 2.22], [-2.52, 9.27, 2.87], [-1.26, 11.41, 3.4], [-2.52, 13.5, 4.0], [-1.26, 8.02, 4.64], [-2.52, 10.15, 5.22], [-1.26, 12.25, 5.8], [-2.52, 14.35, 6.41], [-1.25, 8.89, 7.03], [-2.52, 11.0, 7.6], [-1.25, 13.1, 8.19], [-2.52, 15.21, 8.8], [-1.25, 9.77, 9.44], [-2.49, 11.87, 10.0], [-1.25, 13.96, 10.57], [-2.48, 8.54, 11.24], [-2.48, 14.16, 12.7], [-2.5, 9.98, 13.66], [-1.25, 7.96, 14.36], [-2.5, 13.45, 15.02], [-1.25, 11.32, 15.42], [-2.52, 9.22, 16.12], [-1.26, 14.72, 16.77], [-2.52, 12.59, 17.33], [-1.26, 10.49, 17.89], [-2.53, 8.41, 18.55], [-1.26, 13.88, 19.14], [-2.52, 11.76, 19.7], [-1.26, 9.68, 20.34], [-2.53, 7.59, 20.95], [-1.26, 13.04, 21.48], [-2.53, 10.93, 22.12], [1.27, 7.15, 2.23], [0.0, 1.69, 2.87], [1.27, 3.82, 3.4], [0.0, 5.92, 4.01], [1.27, 0.43, 4.63], [0.01, 2.56, 5.2], [1.27, 4.67, 5.8], [0.01, 6.77, 6.42], [1.27, 1.29, 7.0], [0.01, 3.41, 7.58], [1.28, 5.52, 8.2], [0.01, 7.64, 8.83], [1.28, 2.15, 9.36], [0.02, 4.28, 9.97], [1.27, 6.36, 10.6], [0.04, 0.91, 11.24], [1.33, 2.98, 11.62], [0.03, 6.65, 12.7], [1.3, 4.62, 13.28], [0.02, 2.46, 13.7], [1.25, 0.38, 14.34], [0.02, 5.87, 15.04], [1.28, 3.72, 15.56], [0.01, 1.64, 16.14], [1.27, 7.14, 16.78], [0.01, 5.01, 17.36], [1.27, 2.9, 17.93], [0.0, 0.82, 18.56], [1.27, 6.3, 19.14], [0.0, 4.18, 19.72], [1.26, 2.09, 20.35], [0.0, 0.0, 20.95], [1.27, 5.46, 21.48], [0.0, 3.34, 22.12], [1.27, 14.73, 2.23], [0.0, 9.27, 2.87], [1.27, 11.41, 3.4], [0.0, 13.5, 4.0], [1.27, 8.02, 4.63], [0.0, 10.15, 5.22], [1.27, 12.25, 5.8], [0.01, 14.35, 6.41], [1.27, 8.88, 7.0], [0.01, 11.0, 7.6], [1.27, 13.1, 8.2], [0.02, 15.21, 8.8], [1.27, 9.73, 9.36], [-0.0, 11.87, 10.0], [1.29, 13.95, 10.59], [-0.01, 8.54, 11.23], [1.24, 10.57, 11.62], [-0.02, 14.16, 12.7], [1.25, 12.2, 13.28], [0.0, 9.98, 13.66], [1.3, 7.97, 14.34], [-0.01, 13.44, 15.02], [1.27, 11.3, 15.56], [0.01, 9.22, 16.12], [1.27, 14.72, 16.78], [-0.0, 12.59, 17.33], [1.27, 10.49, 17.93], [0.01, 8.41, 18.55], [1.27, 13.89, 19.14], [0.0, 11.76, 19.7], [1.27, 9.68, 20.35], [0.0, 7.59, 20.95], [1.26, 13.04, 21.48], [-0.0, 10.93, 22.12], [3.79, 14.74, 2.23], [2.53, 9.27, 2.87], [3.8, 11.41, 3.4], [2.53, 13.5, 4.01], [3.8, 8.02, 4.63], [2.53, 10.15, 5.2], [3.8, 12.26, 5.8], [2.54, 14.36, 6.42], [3.8, 8.88, 6.99], [2.54, 11.0, 7.58], [3.8, 13.11, 8.2], [2.55, 15.22, 8.83], [3.81, 9.72, 9.35], [2.54, 11.86, 9.97], [3.81, 13.94, 10.61], [2.53, 8.49, 11.24], [3.81, 10.55, 11.62], [2.53, 14.24, 12.7], [3.8, 12.23, 13.26], [2.54, 10.04, 13.7], [3.8, 7.98, 14.34], [2.53, 13.45, 15.04], [3.8, 11.31, 15.56], [2.54, 9.22, 16.14], [3.8, 14.73, 16.78], [2.53, 12.6, 17.36], [3.8, 10.49, 17.94], [2.54, 8.41, 18.56], [3.8, 13.89, 19.15], [2.53, 11.76, 19.72], [3.8, 9.68, 20.35], [2.53, 7.59, 20.95], [3.79, 13.04, 21.48], [2.53, 10.93, 22.12], [-1.26, 11.84, 12.34]], "top_of_the_easiest_route_A": [[-2.53, 8.45, 0.55], [-1.26, 10.5, 1.05], [-2.53, 12.67, 1.56], [-1.26, 8.88, 22.79], [-2.53, 14.29, 23.3], [-1.26, 12.24, 23.8], [0.0, 0.87, 0.55], [1.26, 2.92, 1.05], [0.0, 5.09, 1.56], [1.26, 1.3, 22.79], [0.0, 6.71, 23.3], [1.26, 4.66, 23.8], [0.0, 8.45, 0.55], [1.26, 10.5, 1.05], [0.0, 12.67, 1.56], [1.26, 8.88, 22.79], [0.0, 14.29, 23.3], [1.26, 12.24, 23.8], [2.53, 8.45, 0.55], [3.79, 10.5, 1.05], [2.53, 12.67, 1.56], [3.79, 8.88, 22.79], [2.53, 14.29, 23.3], [3.79, 12.24, 23.8], [-1.27, 14.74, 2.22], [-2.54, 9.28, 2.86], [-1.27, 11.41, 3.39], [-2.54, 13.51, 3.99], [-1.28, 8.02, 4.61], [-2.55, 10.16, 5.2], [-1.29, 12.27, 5.78], [-2.55, 14.36, 6.39], [-1.3, 8.89, 6.96], [-2.57, 11.02, 7.57], [-1.29, 13.13, 8.18], [-2.56, 15.22, 8.79], [-1.31, 9.74, 9.28], [-2.6, 11.95, 9.94], [-1.3, 14.0, 10.6], [-2.62, 8.53, 11.22], [-0.96, 12.12, 13.51], [-2.49, 10.02, 13.8], [-1.19, 7.93, 14.38], [-2.44, 13.39, 15.01], [-1.21, 11.26, 15.68], [-2.47, 9.19, 16.16], [-1.21, 14.71, 16.78], [-2.48, 12.58, 17.37], [-1.21, 10.46, 17.99], [-2.48, 8.39, 18.58], [-1.23, 13.88, 19.15], [-2.5, 11.75, 19.72], [-1.24, 9.66, 20.37], [-2.51, 7.58, 20.96], [-1.25, 13.04, 21.49], [-2.52, 10.93, 22.13], [1.26, 7.15, 2.22], [-0.01, 1.69, 2.87], [1.25, 3.82, 3.39], [-0.02, 5.92, 3.99], [1.25, 0.44, 4.64], [-0.02, 2.56, 5.21], [1.24, 4.67, 5.78], [-0.03, 6.77, 6.38], [1.24, 1.31, 7.03], [-0.04, 3.42, 7.6], [1.22, 5.53, 8.15], [-0.04, 7.64, 8.74], [1.22, 2.21, 9.44], [-0.07, 4.3, 9.98], [1.21, 6.43, 10.5], [-0.03, 0.95, 11.29], [1.17, 3.3, 11.83], [0.07, 6.66, 12.66], [2.31, 5.71, 12.53], [0.03, 2.37, 13.72], [1.33, 0.35, 14.35], [0.12, 5.84, 14.99], [1.31, 3.72, 15.51], [0.05, 1.6, 16.13], [1.34, 7.11, 16.76], [0.05, 5.0, 17.34], [1.31, 2.89, 17.93], [0.04, 0.81, 18.56], [1.3, 6.29, 19.14], [0.03, 4.17, 19.71], [1.29, 2.08, 20.35], [0.02, -0.0, 20.96], [1.28, 5.45, 21.48], [0.01, 3.34, 22.12], [1.26, 14.74, 2.23], [-0.01, 9.28, 2.86], [1.26, 11.42, 3.39], [-0.01, 13.51, 4.0], [1.25, 8.02, 4.62], [-0.02, 10.16, 5.19], [1.25, 12.27, 5.78], [-0.02, 14.37, 6.41], [1.24, 8.88, 6.98], [-0.03, 11.02, 7.56], [1.24, 13.13, 8.18], [-0.02, 15.24, 8.84], [1.24, 9.72, 9.33], [0.0, 11.9, 9.93], [1.25, 13.97, 10.6], [-0.06, 8.48, 11.13], [1.28, 10.45, 11.62], [0.02, 14.16, 12.69], [1.47, 12.18, 13.24], [0.1, 9.93, 13.75], [1.38, 7.88, 14.31], [0.13, 13.47, 15.1], [1.32, 11.3, 15.57], [0.08, 9.18, 16.16], [1.34, 14.71, 16.81], [0.06, 12.59, 17.4], [1.31, 10.47, 17.94], [0.05, 8.38, 18.57], [1.3, 13.88, 19.17], [0.03, 11.75, 19.74], [1.29, 9.66, 20.35], [0.02, 7.58, 20.96], [1.28, 13.04, 21.49], [0.01, 10.92, 22.14], [3.79, 14.73, 2.22], [2.52, 9.28, 2.86], [3.78, 11.41, 3.39], [2.52, 13.51, 4.0], [3.78, 8.02, 4.63], [2.51, 10.15, 5.2], [3.77, 12.26, 5.79], [2.5, 14.37, 6.4], [3.77, 8.88, 7.0], [2.5, 11.0, 7.58], [3.75, 13.12, 8.18], [2.49, 15.24, 8.8], [3.74, 9.71, 9.37], [2.49, 11.86, 9.98], [3.76, 13.96, 10.56], [2.46, 8.19, 11.91], [3.72, 10.49, 11.63], [2.61, 14.22, 12.69], [4.01, 12.18, 13.23], [2.6, 10.02, 13.76], [3.82, 7.89, 14.3], [2.65, 13.43, 15.03], [3.86, 11.3, 15.55], [2.59, 9.19, 16.13], [3.86, 14.7, 16.79], [2.58, 12.58, 17.36], [3.84, 10.47, 17.93], [2.57, 8.39, 18.56], [3.83, 13.87, 19.15], [2.56, 11.75, 19.72], [3.82, 9.67, 20.35], [2.55, 7.58, 20.96], [3.81, 13.03, 21.48], [2.54, 10.92, 22.13], [-1.32, 10.64, 11.65]]}, "notes_on_the_results": {"doubts": ["For Pt as an interstitial, or on a site beside an interstitial Cu atom, at the boundary: its highest hop along [11-4] moves 4 atoms at once, by 9.1 Å in all, in a cell only 9.1 Å wide, so its barrier may depend on that width."]}, "run_times": ["search for forms and paths on the learned potential PET-MAD, 18 runs (107 to 161 atoms): 2 to 2,982 s each on 8 vCPUs (AMD EPYC, Intel Xeon).", "search for forms and paths on the learned potential PET-MAD, 2 runs (159 to 161 atoms): 1,172 to 5,726 s each on 16 vCPUs (AMD EPYC).", "r²SCAN relaxations of forms, paths and saddles in the DFT code, 46 runs (159 to 161 atoms): 80 to 1,110 s each on 16 vCPUs (AMD EPYC).", "r²SCAN single point, with a search for lower electronic states, in the DFT code, 3 runs (108 to 160 atoms): 474 to 873 s each on 16 vCPUs (AMD EPYC).", "PBEsol stresses of the perfect crystal, for its lattice, in the DFT code (1 atoms): 4 s on 16 vCPUs (AMD EPYC).", "PBEsol single point, with a search for lower electronic states, in the DFT code, 2 runs (160 atoms): 460 to 464 s each on 16 vCPUs (AMD EPYC).", "RPBE stresses of the perfect crystal, for its lattice, in the DFT code (1 atoms): 5 s on 16 vCPUs (AMD EPYC).", "RPBE single point, with a search for lower electronic states, in the DFT code, 2 runs (160 atoms): 468 to 602 s each on 16 vCPUs (AMD EPYC, Intel Xeon).", "r²SCAN single point, with a search for lower electronic states, in the DFT code, 22 runs (107 to 161 atoms): 41 to 88 s each on one H200.", "r²SCAN single point, with a search for lower electronic states, in the DFT code, 4 runs (107 to 161 atoms): 39 to 72 s each on one H100.", "PBEsol single point, with a search for lower electronic states, in the DFT code (159 atoms): 27 s on one H100.", "PBEsol single point, with a search for lower electronic states, in the DFT code, 6 runs (159 to 161 atoms): 23 to 28 s each on one H200.", "RPBE single point, with a search for lower electronic states, in the DFT code, 7 runs (159 to 161 atoms): 24 to 33 s each on one H200.", "r²SCAN relaxations of forms, paths and saddles in the DFT code, 5 runs (107 to 108 atoms): 141 to 454 s each on 8 vCPUs (AMD EPYC).", "PBEsol single point, with a search for lower electronic states, in the DFT code, 5 runs (107 to 108 atoms): 311 to 444 s each on 8 vCPUs (AMD EPYC).", "RPBE single point, with a search for lower electronic states, in the DFT code, 5 runs (107 to 108 atoms): 333 to 467 s each on 8 vCPUs (AMD EPYC)."]}